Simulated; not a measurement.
{"formula": "Ra2SrIrO6", "space_group": "Fm-3m", "property": "effective masses", "method": {"name": "r²SCAN without spin–orbit coupling or phonons, as the bare bands' conductivity masses, averaged over each edge's carriers at 300 K", "program": "The DFT code and BoltzTraP2 26.3.1"}, "notes": ["The distance to the next band is the least at one k-point, among the states within 0.1 eV of the edge.", "The masses are averaged over magnetic domains.", "Spin–orbit coupling on its heavy atoms can change the masses markedly.", "The moments are held in their order, which a real crystal may have lost at 300 K. Another order, even of nearly the same energy, can halve or double a heavy mass.", "The remaining notes are on the crystal's structure and ground state.", "Nearly all the compounds of Ra from which the hull is built are copies of like elements' compounds, so a missing competing phase is likelier than usual.", "The magnetic orders were compared without spin–orbit coupling, which is strong on Ir, and can change which is lowest.", "r²SCAN can choose the wrong magnetic order, or give one to a crystal that really has none."], "caution": "Some of these results are doubtful; see the notes after them.", "structure": {"cell": {"a": 8.653}, "sites": [["Ra", "8c", 0.25, 0.25, 0.25], ["Sr", "4a", 0, 0, 0], ["Ir", "4b", 0.5, 0.5, 0.5], ["O", "24e", 0.2768, 0, 0]], "relaxed_in": "r²SCAN", "starting_structure": "a guess, made by putting other elements into another crystal's structure, with its cell estimated from like compounds, by learned potentials and a fit to DFT's volumes"}, "values": {"electron_mass_mₑ": 1.1, "electron_density_of_states_mass_mₑ": 1.1, "effective_density_of_conduction_states_at_300_K_per_cm3": 3e+19, "distance_to_the_next_conduction_band_of_its_spin_eV": 0.44, "hole_mass_mₑ": 3.3, "hole_density_of_states_mass_mₑ": 4.2, "effective_density_of_valence_states_at_300_K_per_cm3": 2.2e+20, "distance_to_the_next_valence_band_of_its_spin_eV": 0.0}, "ground_state": {"method": "r²SCAN", "program": "dft", "energy_above_hull_meV_per_atom": 0, "magnetic_order": "antiferromagnetic"}, "notes_on_the_results": {"notes": ["The gap of these bands, 0.67 eV, is well under HSE06's, 1.84, so their edges may be other states than the real ones, or have other shapes.", "The magnetic cell is twice as large as the crystal's primitive cell. That folds the bands, so the next band can be the same one, brought from another wavevector.", "The remaining notes are on the crystal's structure and ground state.", "Without a U, the gap in r²SCAN of a compound with moments on an open d shell can be several times too narrow."], "on_the_method": {"known_error": "We have no test on magnets or on bands as narrow as its holes', whose masses depend strongly on the functional, and whose real carriers often hop as small polarons."}}, "run_times": {"this_property": ["r²SCAN single point with band energies, 5 runs (20 atoms, 108 k-points, spin-polarised): from 17 s (bands at 24 k-points) to 2.0 min (bands at 254 k-points) on 16 vCPUs, summing to 5.7 min.", "BoltzTraP2, band interpolation and Boltzmann transport (20 atoms, 12 bands, 383 irreducible k-points): 7 s on 4 vCPUs (AMD EPYC).", "Together these used 92 vCPU-minutes."]}}